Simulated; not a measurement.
{"material": "amorphous Si₉₅Sr₅ oxynitride with 13% N", "family": "silicate, aluminate and oxynitride glasses", "design": {"Al": 0, "Mg": 0, "Sr": 5, "La": 0, "Y": 0, "Sc": 0, "Ta": 0, "Ti": 0, "nitrogen": 13}, "nominal_atomic_percent": {"Si": 33.56, "Sr": 1.77, "O": 56.27, "N": 8.41}, "method": "One small cell of this glass, which a learned potential quenched from the melt. r²SCAN in the DFT code relaxed the atoms without spin, in a cell whose volume the potential had set, and HSE06 was run on the result. A gap lies between a cell's highest filled and lowest empty levels at Γ, so tail and defect states count. The formation energy is from the elements' crystals and O₂ and N₂ molecules, with no correction. The quench is many orders of magnitude faster than any real melt's, and the glass has no hydrogen or pores, so a deposited film may be denser or lighter. This composition may crystallise, unmix or lose nitrogen when it is really melted.", "check_against_measurements": "None of these values has been checked against measurements.", "atoms_in_the_cell": {"N": 8, "O": 45, "Si": 28, "Sr": 1}, "shows_crystalline_order": false, "formation_energy_ev_per_atom": -2.601, "r2scan_gap_ev": 4.321, "hse06_gap_ev": 5.356, "relaxation": {"converged": true, "steps": 6, "energy_change_ev": -0.085, "largest_force_left_ev_per_angstrom": 0.049}, "structure_from_the_learned_potential": {"cubic_cell_side_angstrom": 10.517, "positions_angstrom": {"N": [[9.411, 7.955, 6.789], [6.663, 9.379, 5.792], [5.865, 7.207, 4.105], [6.936, 4.32, 4.401], [3.08, 9.85, 1.772], [9.432, 10.244, 5.824], [8.637, 7.77, 4.436], [3.11, 1.328, 3.915]], "O": [[4.964, 7.721, 1.703], [0.534, 10.132, 0.322], [1.819, 3.213, 9.821], [4.925, 9.715, 3.727], [8.32, 3.443, 6.697], [2.355, 7.395, 2.34], [8.829, 10.221, 3.234], [3.962, 2.483, 8.444], [8.763, 2.129, 4.41], [2.801, 0.796, 10.018], [1.626, 1.515, 1.689], [8.433, 10.232, 9.895], [6.745, 5.741, 2.064], [0.066, 9.953, 8.347], [0.532, 5.649, 2.068], [6.427, 1.348, 10.397], [10.24, 3.625, 0.691], [1.473, 8.649, 6.621], [6.802, 0.493, 7.948], [3.49, 7.984, 10.309], [10.123, 1.718, 9.477], [9.747, 5.464, 6.22], [0.937, 3.369, 3.192], [7.836, 5.462, 8.332], [8.93, 4.307, 2.734], [3.597, 2.909, 6.052], [3.763, 9.04, 8.067], [2.377, 0.384, 6.409], [3.873, 8.474, 5.655], [10.122, 4.164, 8.564], [10.261, 8.154, 2.312], [5.485, 4.386, 7.724], [6.648, 1.786, 5.655], [5.478, 6.948, 8.713], [4.28, 2.856, 0.467], [5.837, 9.33, 9.719], [4.395, 5.226, 5.168], [6.546, 6.334, 6.351], [6.674, 3.202, 1.755], [2.873, 4.879, 7.708], [0.52, 0.929, 4.055], [0.596, 6.828, 4.437], [7.518, 8.248, 2.065], [5.187, 1.119, 2.158], [4.686, 0.469, 6.17]], "Si": [[6.28, 0.439, 6.433], [6.29, 5.794, 7.859], [5.343, 8.647, 4.864], [9.49, 0.672, 4.395], [3.203, 2.372, 9.839], [10.002, 0.123, 9.677], [6.285, 7.242, 2.463], [7.664, 2.984, 5.286], [7.311, 4.358, 2.706], [0.829, 7.043, 2.776], [4.665, 8.302, 9.204], [3.463, 8.205, 1.417], [10.425, 4.179, 2.18], [5.89, 5.677, 4.971], [8.826, 8.608, 2.952], [1.57, 1.849, 3.259], [3.433, 1.382, 5.622], [1.979, 0.221, 0.787], [8.304, 8.878, 5.751], [5.654, 2.166, 1.044], [2.962, 9.392, 6.717], [9.732, 6.895, 5.44], [9.012, 4.668, 7.493], [0.204, 3.2, 9.734], [10.47, 9.304, 6.902], [4.056, 0.256, 2.891], [6.872, 0.065, 9.518], [3.965, 3.776, 7.427]], "Sr": [[2.493, 6.235, 5.94]]}}, "structure_relaxed_by_dft": {"cubic_cell_side_angstrom": 10.517, "positions_angstrom": {"N": [[9.435, 7.958, 6.784], [6.687, 9.396, 5.792], [5.878, 7.204, 4.122], [6.94, 4.318, 4.4], [3.08, 9.846, 1.761], [9.463, 10.239, 5.813], [8.642, 7.784, 4.44], [3.101, 1.322, 3.929]], "O": [[4.946, 7.706, 1.721], [0.533, 10.151, 0.32], [1.832, 3.222, 9.786], [4.915, 9.696, 3.729], [8.302, 3.445, 6.713], [2.32, 7.402, 2.317], [8.802, 10.231, 3.245], [3.98, 2.48, 8.451], [8.776, 2.145, 4.421], [2.799, 0.8, 10.017], [1.668, 1.526, 1.679], [8.441, 10.251, 9.903], [6.744, 5.747, 2.078], [0.065, 9.962, 8.344], [0.514, 5.657, 2.042], [6.417, 1.346, 10.417], [10.247, 3.622, 0.661], [1.502, 8.634, 6.651], [6.794, 0.495, 7.974], [3.489, 7.986, 10.311], [10.133, 1.732, 9.449], [9.713, 5.457, 6.198], [0.917, 3.365, 3.177], [7.831, 5.465, 8.352], [8.918, 4.303, 2.698], [3.602, 2.897, 6.063], [3.8, 9.072, 8.089], [2.391, 0.37, 6.413], [3.895, 8.45, 5.675], [10.13, 4.182, 8.541], [10.227, 8.162, 2.306], [5.477, 4.384, 7.732], [6.657, 1.793, 5.67], [5.468, 6.945, 8.706], [4.267, 2.85, 0.476], [5.853, 9.324, 9.752], [4.399, 5.215, 5.139], [6.543, 6.297, 6.363], [6.652, 3.205, 1.762], [2.867, 4.868, 7.693], [0.514, 0.922, 4.014], [0.574, 6.819, 4.417], [7.49, 8.27, 2.064], [5.175, 1.114, 2.171], [4.698, 0.445, 6.169]], "Si": [[6.29, 0.445, 6.452], [6.283, 5.778, 7.873], [5.357, 8.644, 4.878], [9.491, 0.682, 4.392], [3.208, 2.371, 9.834], [10.007, 0.143, 9.669], [6.281, 7.245, 2.481], [7.668, 2.996, 5.292], [7.301, 4.356, 2.704], [0.794, 7.049, 2.757], [4.685, 8.3, 9.221], [3.451, 8.196, 1.415], [10.423, 4.175, 2.15], [5.888, 5.667, 4.988], [8.799, 8.62, 2.951], [1.574, 1.858, 3.249], [3.451, 1.376, 5.637], [1.985, 0.226, 0.776], [8.331, 8.889, 5.743], [5.633, 2.168, 1.056], [2.992, 9.384, 6.731], [9.73, 6.898, 5.437], [8.992, 4.68, 7.495], [0.222, 3.211, 9.702], [10.499, 9.29, 6.908], [4.04, 0.25, 2.899], [6.872, 0.072, 9.542], [3.96, 3.777, 7.442]], "Sr": [[2.494, 6.182, 5.903]]}}, "run_times": ["a learned potential's quench at 7 K/ps in LAMMPS, 4 melts to a run, 4 runs (402 atoms): 3,374 to 3,933 s each on 4 vCPUs (AMD EPYC).", "a learned potential's quench of 6 small cells in LAMMPS (77 atoms): 315 s on 4 vCPUs (AMD EPYC).", "r²SCAN relaxation, 6 runs (76 to 82 atoms): 20 to 42 s each on 16 vCPUs (AMD EPYC, Intel Xeon).", "r²SCAN single point, 6 runs (76 to 82 atoms): 5 to 26 s each on 16 vCPUs (AMD EPYC, Intel Xeon).", "HSE06 single point, 6 runs (76 to 82 atoms): 10 to 16 s each on 16 vCPUs (AMD EPYC, Intel Xeon)."]}